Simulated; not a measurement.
{"material": "Fm-3m Al(100) on Pnma Sr₂Sn(001)", "family": "metals on semiconductors and insulators", "design": {"substrate": "Sr2Sn", "film": "Al", "fit": 1}, "method": "One abrupt interface between two stoichiometric slabs in vacuum, at 0 K, with the film strained to the substrate. Indices are on the axes of each space group's standard setting. Each crystal was relaxed beforehand in r²SCAN+rVV10 in VASP. The learned potential PET-MAD ranked its faces and endings, and with D3 chose the arrangement, and but for magnetic metals and some other magnets set the film's thinning and inner displacements and each slab's far face, which DFT holds as they are. r²SCAN+rVV10 in our DFT code (PAW, 480 eV, dipole correction) relaxed up to 6 Å on each side of the interface, and the same atoms of each slab alone, for up to three pairs of endings. The values are those of the pair with the highest work of separation less the cost of its two cuts, which is the potential's less what the bare slabs gain in DFT. Band edges are those of the unstrained bulk crystals in HSE06, plus any spin–orbit shift from r²SCAN in VASP, lined up by the atoms' potentials in each slab's middle, and followed to the interface along any field there.", "check_against_measurements": {"summary": "The barriers were compared with published measurements on 249 pairs, whatever face was measured and with a pair's two barriers related by its measured gap, and were 0.45 eV off for electrons and 0.53 for holes (root mean square), with the largest misses on wide gaps. Their differences between two substrates under one metal beat predicting none, though for electrons only narrowly without the gaps of over 5 eV, but those between two metals on one substrate didn't: they were 0.44 eV off against 0.38, though 70% of those measured at 0.2 eV or more had the right sign. The works were compared with those of 62 pairs, mostly from liquid drops on ceramics or glass and then raised by 28% (the median by which the solid metals' calculated surface energies exceed their liquids' measured surface tensions), and were 0.76 J/m² too high on average, most of all on nitrides, SiC and diamond, and their differences were worse than predicting none (1.04 against 0.54 J/m²). The dipole is unchecked. Where two metals' barriers were calculated to differ by 0.65 eV or more, the measured difference was typically a third of that, so a ranking of metals is the calculation's, and may not hold in real contacts. The 25 electron barriers that were calculated at 0.6 eV or less, with 1.5 eV or more for holes, were 0.5 eV too low on average. About a fifth of the library was added after this comparison: most of its magnets, ordered alloys and semimetals, every crystal of over 24 atoms, and those with Pr, Nd or a noble gas. Eleven electron barriers with those metals, seven of them Cr's, were then 0.77 eV off, or 0.43 without Cr on BN, which was 2.2 eV too low. Three more were stopped unfinished.", "properties": {"electron barrier": {"bar": "missed, with an error in a change of substrate of 0.63 eV, against a bar of 0.40 and 1.31 for predicting no change", "least_change_taken_as_resolved": "0.65 eV"}, "hole barrier": {"bar": "missed, with an error in a change of substrate of 0.80 eV, against a bar of 0.40 and 1.71 for predicting no change", "least_change_taken_as_resolved": "0.8 eV"}}, "failed": {"a barrier's change between two metals on one substrate": "an error of 0.44 eV, against a bar of 0.40 and 0.38 for predicting no change", "work of separation": "an error in a change of 1.04 J/m², against a bar of 0.45 and 0.54 for predicting no change"}}, "warnings": ["Nothing tests how far the two crystals would react in time, or whether this interface could be grown. Other faces, endings or oxygen contents can give very different values."], "caution": "Some of these results are doubtful; see the notes after them.", "substrate": {"formula": "Sr2Sn", "space_group": "Pnma", "lattice_lengths_A": [8.388, 5.35, 10.078], "face": "(001)", "cells_in_the_ending": 1, "outer_planes_before_relaxing": "Sr, Sn at 0.7 Å, Sr at 1.1 Å, Sr at 2.6 Å", "on_the_relaxed_bare_face": "each element's outermost atom lies at a depth of 0.0 Å for Sr and 0.7 Å for Sn", "hse06_gap_eV": 0.53, "r2scan_rvv10_gap_without_spin_orbit_coupling_eV": 0.47, "spin_orbit_coupling_included": true, "bare_ionisation_energy_eV": 2.69, "bare_electron_affinity_eV": 2.16}, "film": {"formula": "Al", "space_group": "Fm-3m", "lattice_lengths_A": [3.978, 3.978, 3.978], "face": "(100)", "cells_in_the_ending": 1, "outer_planes_before_relaxing": "Al, Al at 2.0 Å", "note": "The lattice lengths are the unstrained crystal's, and the bare levels the strained film's.", "bare_work_function_eV": 4.28}, "fit": "6 cells of Al(100) on 1 of Sr₂Sn(001), with [011] along [010], in 44.9 Å² and 66 atoms; the film is strained by −0.6% and −4.9% in the plane and +3.2% along its normal", "values": {"electron_barrier_eV": 0.36, "hole_barrier_eV": 0.16, "work_of_separation_J_per_m2": 1.23, "shortest_distance_across_A": 3.04, "interface_dipole_eV": 1.76}, "standard_errors": {}, "definitions": {"electron_barrier_eV": "The substrate's conduction edge less the Fermi level.", "hole_barrier_eV": "The Fermi level less the substrate's valence edge.", "work_of_separation_J_per_m2": "The energy to part the interface into two relaxed slabs, with the film still strained.", "shortest_distance_across_A": "The shortest distance between an atom of the substrate and one of the film.", "interface_dipole_eV": "How far joining raises the film's levels against the substrate's, from where a common vacuum level puts them."}, "search": ["the learned potential PET-MAD, with D3's dispersion, relaxed 32 placings, and has a work of separation of 1.25 J/m² for this one", "Sr₂Sn ends, before relaxing and in one cell of its face, in Sr, Sn at 0.7 Å, Sr at 1.1 Å, Sr at 2.6 Å"], "other_endings": [], "bonding": "shortest distance across 3.04 Å (Al–Sn, the film's atom first); contacts within 1.17 times their covalent radii and 0.7 Å of both atoms' shortest: Al–Sr 17.8 per nm² at 3.23–3.52 Å", "structure": {"cell_A": [[5.35, 0.0, 0.0], [0.0, 8.388, 0.0], [0.0, 0.0, 50.4]], "symbols": "Sr Sn Sr Sr Sn Sr Sr Sn Sr Sr Sn Sr Sr Sn Sr Sr Sn Sr Sr Sn Sr Sr Sn Sr Sr Sn Sr Sr Sn Sr Al Al Al Al Al Al Al Al Al Al Al Al Al Al Al Al Al Al Al Al Al Al Al Al Al Al Al Al Al Al Al Al Al Al Al Al", "substrate_atoms": 30, "positions_from_the_learned_potential_A": [[4.01, 3.94, 7.24], [1.34, 2.15, 7.98], [1.33, 7.22, 7.95], [4.01, 1.19, 9.65], [4.01, 6.26, 9.87], [1.34, 4.05, 10.72], [1.34, 8.21, 12.09], [4.01, 2.11, 12.84], [4.01, 5.5, 13.17], [1.34, 2.88, 14.66], [1.34, 6.28, 14.99], [4.01, 0.18, 15.74], [4.01, 4.37, 17.13], [1.34, 2.09, 17.87], [1.34, 7.08, 18.21], [4.01, 1.31, 19.69], [4.01, 6.3, 20.03], [1.34, 4.02, 20.78], [1.34, 8.21, 22.17], [4.01, 2.11, 22.91], [4.01, 5.5, 23.25], [1.34, 2.88, 24.73], [1.34, 6.28, 25.07], [4.01, 0.18, 25.81], [4.0, 4.34, 27.12], [1.32, 1.95, 27.82], [1.33, 7.18, 28.44], [4.01, 1.23, 30.04], [4.0, 6.11, 30.24], [1.32, 4.01, 30.31], [1.33, 4.01, 43.16], [5.34, 5.41, 41.09], [1.33, 4.01, 39.03], [5.34, 5.42, 36.98], [1.33, 4.01, 34.96], [5.35, 5.42, 32.86], [1.33, 1.21, 43.16], [5.34, 2.61, 41.09], [1.33, 1.21, 39.03], [5.34, 2.61, 36.98], [1.33, 1.19, 34.94], [5.34, 2.59, 32.93], [1.33, 6.8, 43.16], [5.34, 8.2, 41.09], [1.33, 6.81, 39.03], [5.34, 8.19, 36.99], [1.33, 6.81, 34.91], [0.0, 8.21, 32.83], [4.01, 4.01, 43.16], [2.67, 5.41, 41.09], [4.01, 4.01, 39.03], [2.67, 5.42, 36.98], [4.01, 4.03, 34.93], [2.66, 5.4, 32.87], [4.01, 1.21, 43.16], [2.67, 2.61, 41.09], [4.01, 1.21, 39.03], [2.67, 2.61, 36.98], [4.0, 1.21, 34.95], [2.67, 2.58, 32.93], [4.01, 6.8, 43.16], [2.67, 8.2, 41.09], [4.01, 6.81, 39.03], [2.67, 8.2, 36.98], [4.01, 6.82, 34.88], [2.67, 8.19, 32.82]], "relaxed_positions_A": [[4.01, 3.94, 7.24], [1.34, 2.15, 7.98], [1.33, 7.22, 7.95], [4.01, 1.19, 9.65], [4.01, 6.26, 9.87], [1.34, 4.05, 10.72], [1.34, 8.21, 12.09], [4.01, 2.11, 12.84], [4.01, 5.5, 13.17], [1.34, 2.88, 14.66], [1.34, 6.28, 14.99], [4.01, 0.18, 15.74], [4.01, 4.37, 17.13], [1.34, 2.09, 17.87], [1.34, 7.08, 18.21], [4.01, 1.31, 19.69], [4.01, 6.3, 20.03], [1.34, 4.02, 20.78], [1.34, 8.21, 22.17], [4.01, 2.11, 22.91], [4.01, 5.5, 23.25], [1.34, 2.88, 24.73], [1.34, 6.28, 25.07], [4.01, 0.18, 25.81], [4.01, 4.29, 27.13], [1.33, 1.92, 27.82], [1.33, 7.12, 28.39], [4.01, 1.2, 30.04], [4.01, 6.08, 30.22], [1.33, 3.98, 30.32], [1.33, 4.01, 43.13], [5.34, 5.41, 41.06], [1.33, 4.01, 39.0], [5.35, 5.42, 36.95], [1.33, 4.04, 34.99], [5.35, 5.44, 32.88], [1.33, 1.22, 43.13], [5.34, 2.62, 41.06], [1.33, 1.22, 39.0], [5.34, 2.62, 36.97], [1.33, 1.21, 34.98], [5.34, 2.6, 32.99], [1.33, 6.81, 43.13], [5.34, 8.21, 41.06], [1.33, 6.81, 39.0], [5.35, 8.19, 36.96], [1.33, 6.81, 34.92], [0.0, 8.23, 32.89], [4.01, 4.01, 43.13], [2.67, 5.41, 41.06], [4.01, 4.01, 39.0], [2.67, 5.42, 36.95], [4.01, 4.04, 34.94], [2.67, 5.43, 32.88], [4.01, 1.22, 43.13], [2.67, 2.62, 41.06], [4.01, 1.22, 39.0], [2.67, 2.62, 36.97], [4.01, 1.22, 34.98], [2.67, 2.6, 32.99], [4.01, 6.81, 43.13], [2.67, 8.21, 41.06], [4.01, 6.81, 39.0], [2.67, 8.19, 36.96], [4.01, 6.82, 34.89], [2.66, 8.23, 32.89]], "largest_force_eV_per_A": 0.016}, "notes_on_the_results": {"known_limit": "Against measurements of liquid metals on crystals with a gap, this method's works of separation did worse than predicting no change. They are those of ideal, clean faces, and can be many times the measured ones, above all on diamond, SiC and nitrides. "}, "run_times": ["structure search with the learned potential PET-MAD and D3 (66 atoms): 95 s on 16 vCPUs (AMD EPYC).", "r²SCAN+rVV10 potentials and edges of a bulk crystal in our DFT code (12 atoms): 5 s on 16 vCPUs (AMD EPYC).", "HSE06 band edges of a bulk crystal in our DFT code (12 atoms): 15 s on 16 vCPUs (Intel Xeon).", "r²SCAN+rVV10 relaxation of a slab in our DFT code, 3 runs (30 to 66 atoms): 27 to 87 s each on 16 vCPUs (AMD EPYC).", "r²SCAN+rVV10 single point of a slab in our DFT code, 3 runs (30 to 66 atoms): 19 to 91 s each on 16 vCPUs (AMD EPYC)."]}